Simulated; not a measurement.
{"formula": "Fr2RbYCl6", "space_group": "Fm-3m", "property": "orbital make-up of the electronic states", "method": {"name": "r²SCAN+rVV10, with Löwdin's projections of the states", "program": "our DFT code", "known_error": "In our tests on 61 crystals, our DFT code and VASP agreed within 0.05 eV on a centre and 1 point on a share nine times in ten, but another choice of orbitals often changes a share by 10 to 60% of itself, and typically moves a centre by 0.1 eV, or by 0.3 for an early metal's d and 0.7 for a metal's p."}, "notes": ["Our DFT code projects the states on free atoms' orbitals, made orthogonal by Löwdin's method, and our own script averages over energy, so counts and shares are approximate.", "A shell's centre is the mean energy of the middle 80% of its filled states, over all its element's atoms, and its marks are the means around their 10% and 90% points. Its count includes its share of the bonds, so a formally empty shell has one too.", "Energies are from the valence-band top, and states are counted down to −17 eV. A shell may have gaps between its marks, so its centre is a mean and needn't be a level. Weight in a distant band can pull a mark far out, and the centre too.", "The shares of the highest filled and the lowest empty state are means over any states that are degenerate with them. Those within 0.3 eV can differ, since a flatter band nearby can outweigh that state.", "The d shell of Y is wide enough to take in part of the neighbours' states, so its weight in the filled states can be too high.", "These states are calculated without spin–orbit coupling, which would split Rb 4p.", "The remaining notes are on the crystal's structure and ground state.", "Nearly all the compounds of Fr from which the hull is built are copies of like elements' compounds, so a missing competing phase is likelier than usual.", "The gap of a halide in r²SCAN+rVV10 is typically 25 to 35% too narrow, by our tests."], "caution": "Some of these results are doubtful; see the notes after them.", "values": {"filled_shells": {"Rb 4p": {"electrons_per_atom": 6.0, "centre_eV": -7.95, "lower_mark_eV": -8.0, "upper_mark_eV": -7.8}, "Y 4d": {"electrons_per_atom": 1.7, "centre_eV": null, "lower_mark_eV": null, "upper_mark_eV": -1.2}, "Cl 3p": {"electrons_per_atom": 5.6, "centre_eV": -0.8, "lower_mark_eV": -1.6, "upper_mark_eV": -0.2}}, "shares_within_0.3_eV_of_the_valence_band_top_percent": {"Cl 3p": 99, "the rest": 1}, "shares_within_0.3_eV_of_the_conduction_band_bottom_percent": {"Y 4d": 26, "Cl 3p": 3, "the rest": 71}, "shares_of_the_highest_filled_state_percent": {"Cl 3p": 100}, "shares_of_the_lowest_empty_state_percent": {"the rest": 100}}, "structure": {"cell": {"a": 11.333}, "sites": [["Fr", "8c", 0.25, 0.25, 0.25], ["Rb", "4a", 0, 0, 0], ["Y", "4b", 0.5, 0.5, 0.5], ["Cl", "24e", 0.2692, 0, 0]], "relaxed_in": "r²SCAN+rVV10", "starting_structure": "a guess, made by putting other elements into another crystal's structure, with its cell estimated from like compounds, by learned potentials and a fit to DFT's volumes"}, "ground_state": {"method": "r²SCAN+rVV10", "program": "our DFT code", "energy_above_hull_meV_per_atom": 20, "magnetic_order": "none"}, "notes_on_the_results": {"notes": ["Part of Y 4d lies far down, among the s bands, which pull its lower mark down to −13.0 eV, and can pull its centre too, which comes out at −2.98 eV, so neither is given as a value.", "The highest energy at which Rb 4p holds most of the states is −7.92 eV, and the next band begins 2.85 eV above that.", "The rest of the states lies in shells that aren't named, such as most elements' outer s, or in no orbital, as between the atoms. At the conduction-band bottom it is so large that the named shells are a poor description. Most metals' empty p shells aren't projected on, so their neighbours' counts and shares take in part of that weight."]}, "run_times": {"this_property": ["Our DFT code, r²SCAN+rVV10 single point with density of states (10 atoms, 4×4×4 k-mesh, 9×9×9 k-mesh for the density of states): 19 s on 16 vCPUs (Intel Xeon)."]}}